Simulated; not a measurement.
{"formula": "Fr2ZrS3", "space_group": "Cmcm", "property": "effective masses", "method": {"name": "r²SCAN+rVV10 without spin–orbit coupling or phonons, as the bare bands' conductivity masses, averaged over each edge's carriers at 300 K", "program": "The DFT code and BoltzTraP2 26.3.1", "known_error": "In our tests against HSE06 with spin–orbit coupling, r²SCAN's mean masses were 8% off for the electrons of 12 semiconductors and 13% off for the holes of nine, which were mostly too light."}, "notes": ["A carrier's mass is the harmonic mean over directions.", "The distance to the next band is the least at one k-point, among the states within 0.1 eV of the edge.", "Coordinates of k are in the reciprocal axes of the conventional cell.", "The remaining notes are on the crystal's structure and ground state.", "Nearly all the compounds of Fr from which the hull is built are copies of like elements' compounds, so a missing competing phase is likelier than usual.", "The gap in r²SCAN+rVV10 is typically 20 to 30% too narrow, by our tests."], "values": {"electron_mass_mₑ": 0.92, "electron_masses_by_direction_mₑ": {"along c": 0.33, "along a": 5.6, "along b": 10}, "electron_density_of_states_mass_mₑ": 2.0, "effective_density_of_conduction_states_at_300_K_per_cm3": 7.3e+19, "conduction_bottom_at": "zone-boundary point k = (1, 0, 0)", "distance_to_the_next_conduction_band_eV": 0.82, "hole_mass_mₑ": 0.82, "hole_masses_by_direction_mₑ": {"along c": 0.3, "along b": 3.5, "along a": 26}, "hole_density_of_states_mass_mₑ": 2.2, "effective_density_of_valence_states_at_300_K_per_cm3": 8.2e+19, "valence_top_at": "zone-boundary point k = (1, 0, 0)", "distance_to_the_next_valence_band_eV": 0.03}, "structure": {"cell": {"a": 12.953, "b": 9.289, "c": 6.865}, "sites": [["Fr", "8g", 0.1563, 0.1584, 0.25], ["Zr", "4c", 0, 0.581, 0.25], ["S", "4c", 0, 0.8355, 0.25], ["S", "8e", 0.3685, 0, 0]], "relaxed_in": "r²SCAN+rVV10", "starting_structure": "a guess, made by putting other elements into another crystal's structure, with its cell estimated from like compounds, by learned potentials and a fit to DFT's volumes"}, "ground_state": {"method": "r²SCAN+rVV10", "program": "dft", "energy_above_hull_meV_per_atom": 0, "magnetic_order": "none"}, "run_times": {"this_property": ["r²SCAN+rVV10 single point with band energies, 5 runs (12 atoms, 24 k-points): from 12 s (bands at 32 k-points) to 52 s (bands at 320 k-points) on 16 vCPUs, summing to 2.8 min.", "BoltzTraP2, band interpolation and Boltzmann transport (12 atoms, 5 bands, 379 irreducible k-points): 5 s on 4 vCPUs (AMD EPYC).", "Together these used 46 vCPU-minutes."]}}